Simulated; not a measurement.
{"property": "binding of a point defect to a dislocation", "host": "Ta", "host_structure": "bcc", "dislocation": "1/2⟨111⟩ 71° mixed dislocation", "burgers_vector": "1/2⟨111⟩, 2.84 Å long", "line": "⟨111⟩", "glide_plane": "{110}", "defect": "Au in place of Ta", "series": ["Substitutes for Ta, and its vacancy, at the 1/2⟨111⟩ 71° mixed dislocation in Ta, by defect", "Au in place of Ta at the dislocations of Ta, by dislocation", "Substitutional Au at the 1/2⟨111⟩ 71° mixed dislocation in bcc elements, by host"], "definition": "The defect's energy in the perfect crystal less that at its best place found at the core, each over the same cell without it, so that a positive value means attraction. The defect is defined by the atoms added and removed, and may take any shape.", "cell": "A periodic cell of 414 atoms, 8.5 Å long along the line, has two straight dislocations of opposite sign. Each lies 19 Å from the nearest other, and the cell was strained to cancel its mean normal stresses across the line, which leaves shear stresses of up to 0.2 GPa. One dislocation takes the defect.", "method": "Plane-wave PAW DFT in our DFT code, at 0 K, with no vibrations or spin–orbit coupling. Every run has a cutoff of 330 eV (the middle of its fade, and below the program's default for many elements), with our DFT code's larger frozen core for Ta, and Gaussian smearing of 0.25 eV. PBEsol relaxed the structures, at its own lattice. The values in r²SCAN and RPBE are single points on those, scaled to each one's own volume. Each supercell's energy follows our DFT code's search for lower electronic states, magnetic ones included. The reference is a perfect supercell of 216 atoms with the same length along the line. Forces are under 0.02 eV/Å, with the atoms over 11 Å across the line from the defect held, on a 1×1×2 k-mesh that is shifted by a quarter step. Half-shifted meshes of 2×2×7 and 3×3×7 in the two cells, run from the same moments with no new search, change PBEsol's binding by +0.02 eV, which is added to each method's value. They also decide between places within 0.08 eV.", "search": "At the core the learned potential PET-MAD made 33 relaxations, from unlike sites and from random leaps. DFT relaxed 5 structures: the lowest of those and some sites picked for their strain or bonding. The perfect crystal was searched likewise, with 1 in DFT.", "known_errors": "This kind of calculation narrowly missed its check against measurements. r²SCAN gave 9 of 13 bindings within a factor of 1.5 (median error 18%), while H in Al, N in Fe, O in Ta and Ag in Al were 36 to 70% too weak. Differences between like cases had 13 of 16 signs right, but a median error of 53%, where 50% was allowed. That covers only the hosts Al, Fe, Ni, Cu, Ag, Ta and W. In a test with embedded-atom potentials, this cell bound a vacancy 14% more strongly in W and 15% more strongly in Fe than a cell over twice as wide. In 5 DFT repeats, a line at least half as long again changed the binding by 0.015 eV (3%) on average. In 11 random cases, a search twice as wide and from another seed changed none by over 0.03 eV (3%). On nine bindings in Al, Cu, Mo and W, eight of them in smaller cells, r²SCAN in VASP differed by 0.012 eV (2%) on average, and by at most 0.035 eV (9%). On 27 in Al, Nb and Ta it differed by 0.029 eV (4%) on average, and most for Fe, whose moments differed too: by 0.12 eV (14%) in Ta, and by 0.23 eV in Nb, where our DFT code found no binding. In 58 tests of r²SCAN, PBEsol and RPBE on small cells, these settings gave forces within 0.5% of those at 600 eV with the default cores.", "binding_energy_eV": {"PBEsol": 0.13, "r²SCAN": 0.2, "RPBE": 0.2}, "agreement": "All find attraction. They span 0.07 eV, or 40% of their mean size.", "by_place": {"about": "PBEsol's binding at each unlike place that it relaxed, on the relaxations' mesh, plus the finer meshes' change of the best place's binding. So the other rows can be 0.1 eV off.", "columns": ["x from the core's middle (Å)", "y", "the clean site's volume (% over the crystal's)", "nearest atoms", "binding (eV)"], "rows": [[-1.2, -0.7, -4.4, "12 Ta at 2.63–3.24 Å", 0.13], [1.3, -0.7, -4.3, "12 Ta at 2.63–3.24 Å", 0.13], [-2.6, -12.3, -0.2, "14 Ta at 2.86–3.30 Å", 0.01, "between the dislocations"], [-3.7, -0.5, -1.4, "12 Ta at 2.66–3.31 Å", -0.04], [-1.5, 2.0, 9.8, "12 Ta at 2.79–3.43 Å", -0.26]]}, "structures_in_PBEsol": {"about": "Of the main states. Atoms are given in Å from the guest, with z along the line, and at the core y normal to {110}. The crystal's nearest neighbours are 2.84 Å apart. A Löwdin charge depends on its basis, and suits only a comparison of the two places.", "clean_core": {"atoms_unlike_the_crystal's_by_common_neighbour_analysis_in_2.84_ang_of_line": {"other": 4}}, "at_the_core": {"ang_from_the_core's_middle": 1.4, "side": "the extra half-plane's (compressed)", "clean_site's_Voronoi_volume_percent_over_the_crystal's": -4.4, "nearest_atoms": "12 Ta at 2.63–3.24 Å", "ang_off_its_site": 0.14, "host_atoms_that_moved_over_0.3_bonds": 0, "Lowdin_charge_e": 0.75, "moment_added_to_the_cell_muB": 0.0, "atoms": ["Au 0.00 0.00 0.00", "Ta -2.45 0.32 -0.91", "Ta 2.42 0.19 1.03", "Ta -1.32 -2.23 1.04", "Ta 1.25 -2.31 -0.94", "Ta 0.05 0.10 2.83", "Ta 0.03 0.11 -2.86", "Ta -0.26 2.58 1.32", "Ta 2.39 0.16 -1.78", "Ta -0.23 2.57 -1.50", "Ta -2.39 0.31 1.92", "Ta -1.32 -2.21 -1.83", "Ta 1.27 -2.28 1.92", "Ta 2.87 2.65 -0.28", "Ta -3.19 2.74 0.28"]}, "in_the_perfect_crystal": {"nearest_atoms": "14 Ta at 2.86–3.29 Å", "ang_off_its_site": 0.0, "host_atoms_that_moved_over_0.3_bonds": 0, "Lowdin_charge_e": 0.71, "moment_added_to_the_cell_muB": 0.0, "atoms": ["Au 0.00 0.00 0.00", "Ta 0.00 0.00 2.86", "Ta 0.00 0.00 -2.87", "Ta -1.36 2.35 0.96", "Ta 1.36 -2.35 -0.96", "Ta 2.72 0.00 0.96", "Ta -2.72 0.00 -0.96", "Ta -1.36 -2.35 0.97", "Ta 1.36 2.35 -0.97", "Ta 1.34 2.32 1.89", "Ta -1.34 -2.32 -1.89", "Ta 1.34 -2.33 1.90", "Ta -1.34 2.33 -1.90", "Ta -2.69 0.00 1.90", "Ta 2.69 0.00 -1.90"]}}, "run_times": ["PBEsol relaxation of the host alone in the dipole's cell, with a search for lower electronic states, in our DFT code (414 atoms): 94 s on one H200.", "a search of a defect's sites and shapes, with the learned potential PET-MAD, 2 runs (216 to 414 atoms): 115 to 117 s each on 16 vCPUs (Intel Xeon).", "PBEsol relaxation of the defect in the dipole's cell, with a search for lower electronic states, in our DFT code, 5 runs (414 atoms): 86 to 90 s each on one H100.", "PBEsol single point of the host alone in the dipole's cell, on a finer mesh, in our DFT code (414 atoms): 33 s on one H200.", "PBEsol single point of the defect in the dipole's cell, on a finer mesh, in our DFT code, 2 runs (414 atoms): 30 s each on one H100.", "r²SCAN single point of the defect in the dipole's cell, with a search for lower electronic states, in our DFT code (414 atoms): 132 s on one H100.", "r²SCAN single point of the host alone in the dipole's cell, with a search for lower electronic states, in our DFT code (414 atoms): 128 s on one H100.", "RPBE single point of the defect in the dipole's cell, with a search for lower electronic states, in our DFT code (414 atoms): 72 s on one H100.", "RPBE single point of the host alone in the dipole's cell, with a search for lower electronic states, in our DFT code (414 atoms): 69 s on one H200.", "PBEsol relaxation of the host alone in the perfect supercell, with a search for lower electronic states, in our DFT code (216 atoms): 680 s on 16 vCPUs (AMD EPYC).", "PBEsol relaxation of the defect in the perfect supercell, with a search for lower electronic states, in our DFT code (216 atoms): 29 s on one H100.", "PBEsol single point of the host alone in the perfect supercell, on a finer mesh, in our DFT code (216 atoms): 20 s on one H200.", "PBEsol single point of the defect in the perfect supercell, on a finer mesh, in our DFT code (216 atoms): 20 s on one H100.", "r²SCAN single point of the defect in the perfect supercell, with a search for lower electronic states, in our DFT code (216 atoms): 42 s on one H100.", "r²SCAN single point of the host alone in the perfect supercell, with a search for lower electronic states, in our DFT code (216 atoms): 1,587 s on 16 vCPUs (AMD EPYC).", "RPBE single point of the defect in the perfect supercell, with a search for lower electronic states, in our DFT code (216 atoms): 26 s on one H100.", "RPBE single point of the host alone in the perfect supercell, with a search for lower electronic states, in our DFT code (216 atoms): 688 s on 16 vCPUs (AMD EPYC)."]}